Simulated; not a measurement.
{"formula": "MgRh3In2", "space_group": "P-3m1", "property": "plasma frequency and Fermi velocity", "method": {"name": "r²SCAN", "program": "The DFT code and BoltzTraP2 26.3.1", "known_error": "In our tests on 28 metals, its plasma frequencies missed the measured ones by 13% in the median and were mostly too high, most of all in the magnets Fe and FeSn, at 1.7 and 2.6 times the measured."}, "notes": ["BoltzTraP2 interpolated the bands from 231 irreducible k-points. The sums over the Fermi surface are at 300 K, without spin–orbit coupling. The plasma frequency is Drude's, unscreened. All electrons are taken to have one mean free path λ, which isn't calculated. Correlations that make electrons heavier are left out."], "caution": "The crystal's structure or ground state is in some doubt; see the notes after the results.", "values": {"plasma_frequency_eV": 4.3, "rms_fermi_velocity_1e5_m_per_s": 6.64, "resistivity_times_mean_free_path_1e-16_ohm_m2": 21.7, "lowest_plasma_frequency_eV": 3.26, "highest_plasma_frequency_eV": 4.73, "resistivity_times_mean_free_path_along_best_axis_1e-16_ohm_m2": 18.8, "resistivity_times_mean_free_path_along_worst_axis_1e-16_ohm_m2": 31.6}, "structure": {"cell": {"a": 4.482, "c": 5.473}, "sites": [["Mg", "1a", 0, 0, 0], ["Rh", "1b", 0, 0, 0.5], ["Rh", "2d", "1/3", "2/3", 0.172], ["In", "2d", "1/3", "2/3", 0.6776]], "relaxed_in": "r²SCAN", "starting_structure": "a guess, made by putting other elements into another crystal's structure, and relaxing or resizing it with learned potentials"}, "ground_state": {"method": "r²SCAN", "program": "dft", "energy_above_hull_meV_per_atom": 0, "magnetic_order": "none"}, "notes_on_the_results": {"notes": ["The plasma frequency is 4.73 eV in the ab plane and 3.26 along c, with a root mean square of 4.30. On their own k-mesh, these sums have 0.25 states per eV and atom at the Fermi level.", "The resistivity times λ is 18.8 × 10⁻¹⁶ Ω m² in the ab plane and 31.6 along c, with a harmonic mean of 21.7.", "The remaining notes are on the crystal's structure and ground state.", "Learned potentials relaxed some other structures of this formula and put them higher, and DFT didn't calculate them, so one may still be lower."]}, "run_times": {"this_property": ["r²SCAN single point with band energies, 3 runs (6 atoms, 525 k-points): from 11 s (bands at 101 k-points) to 24 s (bands at 320 k-points) on 4 vCPUs (AMD EPYC), summing to 52 s.", "BoltzTraP2, band interpolation and Boltzmann transport, 2 runs (6 atoms, 4 bands): 9 s (101 irreducible k-points) and 9 s (231 irreducible k-points) on 4 vCPUs (AMD EPYC).", "Together these used 4.7 vCPU-minutes."]}}